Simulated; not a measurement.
{"material": "amorphous Si₈₅Mg₁₅ oxynitride with 24% N", "family": "silicate, aluminate and oxynitride glasses", "design": {"Al": 0, "Mg": 15, "Sr": 0, "La": 0, "Y": 0, "Sc": 0, "Ta": 0, "Ti": 0, "nitrogen": 24}, "nominal_atomic_percent": {"Si": 32.05, "Mg": 5.66, "O": 47.34, "N": 14.95}, "method": "One small cell of this glass, which a learned potential quenched from the melt. r²SCAN in the DFT code relaxed the atoms without spin, in a cell whose volume the potential had set, and HSE06 was run on the result. A gap lies between a cell's highest filled and lowest empty levels at Γ, so tail and defect states count. The formation energy is from the elements' crystals and O₂ and N₂ molecules, with no correction. The quench is many orders of magnitude faster than any real melt's, and the glass has no hydrogen or pores, so a deposited film may be denser or lighter. This composition may crystallise, unmix or lose nitrogen when it is really melted.", "check_against_measurements": "None of these values has been checked against measurements.", "atoms_in_the_cell": {"Mg": 5, "N": 12, "O": 39, "Si": 26}, "shows_crystalline_order": false, "formation_energy_ev_per_atom": -2.376, "r2scan_gap_ev": 2.778, "hse06_gap_ev": 3.676, "relaxation": {"converged": true, "steps": 5, "energy_change_ev": -0.117, "largest_force_left_ev_per_angstrom": 0.044}, "structure_from_the_learned_potential": {"cubic_cell_side_angstrom": 10.244, "positions_angstrom": {"Mg": [[9.854, 4.505, 5.683], [0.806, 6.973, 7.833], [1.859, 2.147, 3.888], [8.266, 8.791, 7.34], [6.927, 4.715, 3.424]], "N": [[7.404, 7.689, 8.968], [6.111, 5.9, 7.164], [9.865, 9.039, 5.867], [4.978, 8.481, 8.091], [3.419, 3.18, 3.109], [9.138, 7.267, 3.562], [2.017, 8.687, 7.299], [0.773, 10.202, 0.407], [2.227, 0.421, 5.309], [9.594, 5.699, 9.037], [8.903, 7.243, 1.142], [3.224, 5.263, 0.92]], "O": [[9.923, 2.048, 1.955], [5.566, 0.683, 1.854], [5.508, 0.765, 9.442], [9.605, 0.596, 7.965], [3.918, 4.939, 5.142], [7.957, 4.949, 5.191], [2.163, 0.083, 2.646], [3.35, 2.61, 5.675], [5.607, 4.414, 2.128], [0.092, 6.376, 5.962], [4.414, 9.448, 3.732], [9.825, 8.379, 8.958], [4.519, 0.639, 6.999], [8.673, 0.374, 0.058], [0.237, 3.273, 4.209], [7.865, 7.511, 5.85], [3.917, 7.381, 5.902], [1.901, 8.407, 4.465], [5.102, 6.064, 9.503], [8.512, 2.95, 8.383], [3.065, 4.143, 8.68], [7.113, 0.271, 7.647], [3.444, 0.073, 0.401], [6.59, 0.569, 4.293], [3.571, 6.716, 3.252], [6.817, 8.724, 2.662], [0.661, 3.231, 9.599], [5.796, 3.076, 4.798], [0.591, 3.906, 7.354], [5.95, 6.35, 4.449], [2.864, 6.647, 8.477], [2.444, 8.023, 1.264], [4.253, 2.65, 0.596], [1.078, 6.067, 2.308], [8.042, 1.992, 6.024], [2.216, 1.769, 7.818], [9.093, 4.694, 2.388], [7.934, 2.748, 3.505], [9.163, 9.8, 2.505]], "Si": [[9.442, 7.543, 5.228], [4.158, 3.877, 1.727], [4.187, 3.463, 4.566], [3.099, 1.268, 6.542], [9.91, 9.99, 9.349], [3.591, 5.498, 9.477], [8.394, 8.349, 2.43], [2.202, 9.63, 1.123], [9.428, 3.191, 2.994], [2.819, 9.65, 4.001], [4.305, 6.416, 4.678], [8.782, 7.071, 9.652], [2.615, 6.512, 1.942], [9.727, 6.244, 2.306], [7.069, 2.048, 4.713], [1.289, 9.171, 5.876], [8.28, 1.52, 7.572], [4.687, 1.099, 0.541], [9.734, 4.056, 8.731], [5.847, 9.96, 3.114], [3.472, 7.879, 7.414], [6.968, 6.104, 5.818], [5.492, 10.13, 8.087], [5.996, 6.966, 8.427], [1.781, 3.224, 8.38], [9.678, 0.557, 1.354]]}}, "structure_relaxed_by_dft": {"cubic_cell_side_angstrom": 10.244, "positions_angstrom": {"Mg": [[9.865, 4.538, 5.66], [0.829, 6.983, 7.82], [1.861, 2.16, 3.881], [8.266, 8.786, 7.327], [6.927, 4.757, 3.407]], "N": [[7.407, 7.683, 8.954], [6.087, 5.905, 7.146], [9.868, 9.051, 5.84], [4.982, 8.482, 8.077], [3.414, 3.187, 3.109], [9.152, 7.251, 3.565], [2.02, 8.707, 7.286], [0.768, 10.171, 0.423], [2.22, 0.43, 5.312], [9.576, 5.672, 9.057], [8.907, 7.238, 1.14], [3.231, 5.259, 0.905]], "O": [[9.916, 2.035, 1.967], [5.575, 0.689, 1.858], [5.513, 0.779, 9.447], [9.573, 0.564, 7.985], [3.926, 4.934, 5.159], [7.961, 4.96, 5.172], [2.172, 0.09, 2.65], [3.341, 2.627, 5.676], [5.603, 4.416, 2.138], [0.108, 6.39, 5.958], [4.422, 9.471, 3.742], [9.833, 8.36, 8.961], [4.495, 0.645, 7.012], [8.678, 0.349, 0.086], [0.225, 3.268, 4.204], [7.888, 7.49, 5.865], [3.899, 7.392, 5.879], [1.894, 8.424, 4.45], [5.114, 6.078, 9.526], [8.503, 2.938, 8.384], [3.065, 4.16, 8.671], [7.086, 0.275, 7.642], [3.458, 0.067, 0.404], [6.602, 0.568, 4.29], [3.576, 6.677, 3.251], [6.829, 8.723, 2.676], [0.662, 3.216, 9.589], [5.785, 3.06, 4.789], [0.57, 3.923, 7.354], [5.957, 6.346, 4.435], [2.868, 6.657, 8.456], [2.453, 8.017, 1.267], [4.26, 2.654, 0.604], [1.089, 6.059, 2.314], [8.033, 1.99, 6.031], [2.208, 1.792, 7.81], [9.089, 4.686, 2.386], [7.917, 2.743, 3.501], [9.178, 9.786, 2.527]], "Si": [[9.443, 7.545, 5.235], [4.16, 3.889, 1.729], [4.184, 3.468, 4.569], [3.097, 1.287, 6.536], [9.896, 9.955, 9.371], [3.606, 5.523, 9.465], [8.406, 8.331, 2.443], [2.219, 9.626, 1.134], [9.407, 3.185, 3.004], [2.828, 9.658, 4.006], [4.317, 6.406, 4.682], [8.766, 7.057, 9.649], [2.627, 6.501, 1.94], [9.739, 6.24, 2.306], [7.058, 2.053, 4.719], [1.289, 9.187, 5.861], [8.259, 1.512, 7.586], [4.694, 1.105, 0.549], [9.728, 4.048, 8.73], [5.86, 9.962, 3.113], [3.481, 7.898, 7.396], [6.961, 6.101, 5.813], [5.469, 10.13, 8.099], [5.999, 6.953, 8.416], [1.775, 3.248, 8.373], [9.683, 0.539, 1.371]]}}, "run_times": ["a learned potential's quench at 7 K/ps in LAMMPS, 4 melts to a run, 4 runs (400 to 403 atoms): 3,280 to 4,718 s each on 4 vCPUs (AMD EPYC, Intel Xeon).", "a learned potential's quench of 6 small cells in LAMMPS (80 atoms): 220 s on 4 vCPUs (AMD EPYC).", "r²SCAN relaxation, 6 runs (79 to 82 atoms): 34 to 53 s each on 16 vCPUs (Intel Xeon).", "r²SCAN single point, 6 runs (79 to 82 atoms): 9 to 14 s each on 16 vCPUs (Intel Xeon).", "HSE06 single point, 6 runs (79 to 82 atoms): 18 to 33 s each on 16 vCPUs (AMD EPYC, Intel Xeon)."]}